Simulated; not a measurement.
{"reaction": "MoCp(CO)(NO) + CH3OH → MoH(CH3O)Cp(CO)(NO)", "what": "Oxidative addition in the gas: the metal inserts into the O–H bond of CH3OH.", "abbreviations": {"Cp": "cyclopentadienyl, C5H5"}, "about": "One reaction of two uncharged molecules in the gas. The first is a precursor for atomic layer or chemical vapour deposition, a fragment of one or the product of its earlier exchanges, and the other a co-reactant, etchant, by-product or radical that it may meet. Such reactions run where doses overlap, and are only analogues of those on a surface. The reaction was listed by rule, so the same pair may react faster in another way, and its molecules may never have been made. Each is taken as a monomer, though some, such as BH3 and many of Al's, dimerise. Formulas show which atoms are joined, and no multiple bonds.", "method": {"program": "PySCF 2.15.1, in Gaussian basis sets with density fitting. Elements beyond Kr have scalar-relativistic core potentials, and lighter ones no relativity.", "search": "The learned potential OrbMol-v2 searched each molecule's shapes, conformers and spins. It sought the path from random guesses with the bonds half made, and by drawing the free molecules together, and followed each saddle down on both sides. Isomers of one complex are taken to interconvert freely.", "structures": "The lowest few forms of each molecule and the lowest path's saddles were relaxed in ωB97X-D3(BJ), in def2-TZVP with def2-SVP on C and H. So were that path's intermediates, and the reactants' complex and the deepest one where the potential binds them by over 34 kJ/mol, in one whole spin. That functional also gave the harmonic vibrations (by finite differences), the dipoles, the Mayer bond orders and the Hirshfeld charges, whose free atoms are spherical, spin-restricted Hartree–Fock ones. A structure that is marked as repeated is ωB97X-V's instead, as are its vibrations.", "energies": "Single points on those structures in def2-TZVPD, with no counterpoise correction. ωB97M-V is the main method, and each molecule has the spin that is lowest in it. Open shells are unrestricted, and so is a singlet saddle, pair's complex or molecule with a partly filled d shell, where ωB97X-D3(BJ) finds that lower. Those states were tested for stability only in that functional, from which the others start. The d⁰ molecules of Cr, Ru and Os were tested too, unless a doubt says otherwise, but are taken as open shells only where all four functionals prefer that by 8 kJ/mol or more, since exact exchange favours it. Other singlet molecules are restricted and untested. r²SCAN has no exact exchange, and usually puts barriers too low. Spin–orbit coupling is left out, but for the levels of free O, OH and halogen atoms, which are from separate first-order PBE0 runs in our DFT code.", "thermal_terms": "Ideal gases at 1 bar, of rigid rotors with unscaled harmonic vibrations, each in one conformer. The entropy of modes under about 100 cm⁻¹ is damped by Grimme's formula. All the methods share these terms.", "rates": "Transition-state theory from the free reactants over each saddle, with Eckart's tunnelling. That is in series with their meeting, as hard spheres 5 Å across, and with the products' parting, by detailed balance with such a meeting (or for a single product, with its falling apart at kT/h). They're forward rates, in the limit of high pressure, with any complex in a steady state. An error of 10 kJ/mol changes one eightfold at 300 °C. The shared entropies' error can be tenfold too, and isn't in the spread."}, "known_errors": ["Against measurements on small molecules, ωB97M-V missed three of our five marks. Its reaction enthalpies are off by 7 kJ/mol on average (8%) in 27 cases with no transition metal, which passed, and by 20 (24%) in 14 with one, which missed. Its 16 rates of abstraction are off threefold on average, which passed. Its 12 other rates are off twentyfold, and their changes between like cases by 106%, which missed. The worst are its only two of transition metals: Ti(NMe2)4 with NH3 is ten million times too slow, for no known reason, and Fe(CO)4 with H2, which changes spin, 20,000 times too fast. Its 20 activation energies are off by 7 kJ/mol (42%), which missed. In that order CCSD(T), which lacks that Ti case, is off by 6%, 16%, elevenfold, eightfold and 21%. Four more cases have no calculated rate. Nearly all the rates are of silanes and germanes, and none is of Mo, W, Ru, Rh or Ir, nor of an exchange between centres, a silylation, an addition to an oxo or a transfer of O.", "In 47 random cases with a rate, most of them small, a separate search from other random starts gave one over ten times higher in 1 (2%), by 300,000 times, and over ten times lower in 2.", "DFT refines only the potential's lowest saddle for a stage, unless that fails. "], "molecules": {"MoCp(CO)(NO)": {"repeated": "So it was repeated in ωB97X-V, which gave any structure and vibrations here. ", "spin": "singlet", "other_spins_over_it_kJ_mol": {"triplet": {"ωB97M-V": 16.7, "PW6B95-D3(BJ)": 25.8, "PBE0-D3(BJ)": 17.0, "r²SCAN-D4": 19.1}}, "charges_e": ["Mo +0.43"], "dipole_D": 4.11, "symmetry_number": 1}, "CH3OH": {"spin": "singlet", "reacting_bonds": ["O–H 0.96 Å, order 0.98"], "charges_e": ["O -0.26"], "dipole_D": 1.78, "symmetry_number": 1}, "MoH(CH3O)Cp(CO)(NO)": {"spin": "singlet", "reacting_bonds": ["Mo–O 2.00 Å, order 0.87", "Mo–H 1.70 Å, order 0.76"], "charges_e": ["Mo +0.51"], "dipole_D": 2.86, "symmetry_number": 1}}, "the_parted_bond_in_the_product": "O–H 3.48 Å, order 0.00", "reaction_enthalpy_at_298_K_kJ_mol": {"ωB97M-V": -84.5, "PW6B95-D3(BJ)": -78.5, "PBE0-D3(BJ)": -81.8, "r²SCAN-D4": -103.8, "range": "25.3 kJ/mol, 29% of their mean size", "signs": "agree"}, "of_which_zero_point_kJ_mol": -2.0, "reaction_entropy_at_298_K_J_mol_K": -172.9, "ωB97M-V_reaction_free_energy_at_1_bar_kJ_mol": {"100 °C": -19.6, "200 °C": -2.0, "300 °C": 15.5, "400 °C": 32.8}, "paths": [{"whole_spin": "singlet", "tries": 288, "path": "The lowest found. A lower one may exist.", "stages": [{"saddle_between": "the reactants' complex and the product, by descents on the potential, whose saddle is like this one", "imaginary_mode_cm-1": "1276i", "enthalpy_over_the_free_reactants_at_298_K_kJ_mol": {"ωB97M-V": -1.2, "PW6B95-D3(BJ)": -3.4, "PBE0-D3(BJ)": -16.4, "r²SCAN-D4": -35.7, "range": "34.5 kJ/mol, 243% of their mean size", "signs": "too near zero to tell"}, "of_which_zero_point_kJ_mol": -6.4, "entropy_at_298_K_J_mol_K": -175.5, "parting": ["O–H 1.44 Å, order 0.25"], "forming": ["Mo–O 2.11 Å, order 0.56", "Mo–H 1.73 Å, order 0.46"], "other_bonds_between_the_two": ["C–H 1.68 Å, order 0.23"], "charge_on_the_first_reactants_atoms_e": 0.14, "structure_Å": "Mo 0.00 0.00 0.00; C 1.65 1.68 -0.48; H 2.66 1.55 -0.09; C 0.57 2.29 0.22; H 0.62 2.79 1.19; C -0.59 2.18 -0.61; H -1.59 2.56 -0.37; C -0.23 1.48 -1.79; H -0.89 1.25 -2.63; C 1.17 1.17 -1.71; H 1.76 0.65 -2.46; C -0.68 -1.48 -1.05; O -1.10 -2.34 -1.71; N -1.30 -0.20 1.19; O -2.22 -0.18 1.91; C 1.58 -1.13 2.30; H 1.56 -0.12 2.76; H 0.70 -1.68 2.67; H 2.49 -1.65 2.64; O 1.60 -1.05 0.89; H 0.56 -1.64 0.08"}], "lowest_complexes_found": [{"what": "the reactants' complex", "enthalpy_over_the_free_reactants_at_298_K_kJ_mol": {"ωB97M-V": -107.6, "PW6B95-D3(BJ)": -100.1, "PBE0-D3(BJ)": -103.1, "r²SCAN-D4": -108.3, "range": "8.2 kJ/mol, 8% of their mean size", "signs": "agree"}, "entropy_at_298_K_J_mol_K": -163.9, "parting": ["O–H 0.96 Å, order 0.94"], "forming": ["Mo–O 2.24 Å, order 0.30", "Mo–H 2.68 Å, order 0.00"], "charge_on_the_first_reactants_atoms_e": -0.21}]}], "rates": {"°C": [100, 200, 300, 400], "log10_rate_constant_cm3_per_molecule_and_s": {"ωB97M-V": [-15.5, -15.4, -15.3, -15.2], "PW6B95-D3(BJ)": [-15.1, -15.1, -15.0, -14.9], "PBE0-D3(BJ)": [-13.3, -13.7, -13.8, -13.9], "r²SCAN-D4": [-10.7, -11.5, -12.1, -12.4], "range": [4.8, 3.9, 3.2, 2.8]}, "ωB97M-V_log10_chance_per_collision": [-6.1, -6.1, -6.0, -5.9], "ωB97M-V_limited_at_300_°C_by": "a saddle", "ωB97M-V_tunnelling_factor_at_the_highest_saddle": [0.88, 0.87, 0.87, 0.87]}, "doubts": ["A single product has to lose its energy in collisions, so at a reactor's low pressure the rate can be far lower, or the product may fall apart in another way.", "Some of these results are doubtful; see the notes after them."], "notes_on_the_results": {"doubts": ["The product's values are for its lowest isomer, whose new ligands are 140° apart. The path may end in a higher isomer that has them side by side, and no way between the two was sought."]}, "run_times": ["search over shapes, conformers and spins, with the learned potential OrbMol-v2, 3 runs (6 to 21 atoms): 12 to 146 s each on 4 vCPUs (AMD EPYC, Intel Xeon).", "ωB97X-D3(BJ) relaxations and vibrations, and single points in four functionals, in PySCF (15 atoms): 5,274 s on 8 vCPUs (AMD EPYC).", "ωB97X-D3(BJ) relaxations and vibrations, and single points in four functionals, in PySCF (6 atoms): 31 s on 4 vCPUs (AMD EPYC).", "ωB97X-D3(BJ) relaxations and vibrations, and single points in four functionals, in PySCF (21 atoms): 7,787 s on 16 vCPUs (AMD EPYC).", "search for a reaction's path, with the learned potential OrbMol-v2, 3 runs (21 atoms): 410 to 977 s each on 16 vCPUs (AMD EPYC, Intel Xeon).", "ωB97X-D3(BJ) saddle search and vibrations, and single points in four functionals, in PySCF (21 atoms): 2,561 s on 16 vCPUs (AMD EPYC).", "ωB97X-D3(BJ) relaxation of a complex, its vibrations, and single points in four functionals, in PySCF (21 atoms): 2,578 s on 16 vCPUs (Intel Xeon).", "ωB97X-V relaxations and vibrations, and single points in four functionals, in PySCF (15 atoms): 2,384 s on 32 vCPUs (AMD EPYC)."]}